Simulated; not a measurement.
{"material": "P4/mmm TiAl(101) on C2/c Ta₂O₅(100)", "family": "metals on semiconductors and insulators", "design": {"substrate": "Ta2O5", "film": "TiAl", "fit": 1}, "method": "One abrupt interface between two stoichiometric slabs in vacuum, at 0 K, with the film strained to the substrate. Indices are on the axes of each space group's standard setting. Each crystal was relaxed beforehand in r²SCAN+rVV10 in VASP. The learned potential PET-MAD ranked its faces and endings, and with D3 chose the arrangement, and but for magnetic metals and some other magnets set the film's thinning and inner displacements and each slab's far face, which DFT holds as they are. r²SCAN+rVV10 in our DFT code (PAW, 480 eV, dipole correction) relaxed up to 6 Å on each side of the interface, and the same atoms of each slab alone, for up to three pairs of endings. The values are those of the pair with the highest work of separation less the cost of its two cuts, which is the potential's less what the bare slabs gain in DFT. Band edges are those of the unstrained bulk crystals in HSE06, plus any spin–orbit shift from r²SCAN in VASP, lined up by the atoms' potentials in each slab's middle, and followed to the interface along any field there.", "check_against_measurements": {"summary": "The barriers were compared with published measurements on 249 pairs, whatever face was measured and with a pair's two barriers related by its measured gap, and were 0.45 eV off for electrons and 0.53 for holes (root mean square), with the largest misses on wide gaps. Their differences between two substrates under one metal beat predicting none, though for electrons only narrowly without the gaps of over 5 eV, but those between two metals on one substrate didn't: they were 0.44 eV off against 0.38, though 70% of those measured at 0.2 eV or more had the right sign. The works were compared with those of 62 pairs, mostly from liquid drops on ceramics or glass and then raised by 28% (the median by which the solid metals' calculated surface energies exceed their liquids' measured surface tensions), and were 0.76 J/m² too high on average, most of all on nitrides, SiC and diamond, and their differences were worse than predicting none (1.04 against 0.54 J/m²). The dipole is unchecked. Where two metals' barriers were calculated to differ by 0.65 eV or more, the measured difference was typically a third of that, so a ranking of metals is the calculation's, and may not hold in real contacts. The 25 electron barriers that were calculated at 0.6 eV or less, with 1.5 eV or more for holes, were 0.5 eV too low on average. About a fifth of the library was added after this comparison: most of its magnets, ordered alloys and semimetals, every crystal of over 24 atoms, and those with Pr, Nd or a noble gas. Eleven electron barriers with those metals, seven of them Cr's, were then 0.77 eV off, or 0.43 without Cr on BN, which was 2.2 eV too low. Three more were stopped unfinished.", "properties": {"electron barrier": {"bar": "missed, with an error in a change of substrate of 0.63 eV, against a bar of 0.40 and 1.31 for predicting no change", "least_change_taken_as_resolved": "0.65 eV"}, "hole barrier": {"bar": "missed, with an error in a change of substrate of 0.80 eV, against a bar of 0.40 and 1.71 for predicting no change", "least_change_taken_as_resolved": "0.8 eV"}}, "failed": {"a barrier's change between two metals on one substrate": "an error of 0.44 eV, against a bar of 0.40 and 0.38 for predicting no change", "work of separation": "an error in a change of 1.04 J/m², against a bar of 0.45 and 0.54 for predicting no change"}}, "known_limit": "Against measurements of liquid metals on crystals with a gap, this method's works of separation did worse than predicting no change. They are those of ideal, clean faces, and can be many times the measured ones, above all on diamond, SiC and nitrides. Our DFT code often warns that a k-mesh, which is shifted off Γ, lacks the crystal's symmetry. For 107 bulk crystals with that warning, the HSE06 gaps were within 0.1 eV of VASP's. Its effect on the slabs is untested.", "warnings": ["This is the B form of Ta₂O₅, which is made under pressure, and not the form of usual films.", "Nothing tests how far the two crystals would react in time, or whether this interface could be grown. Other faces, endings or oxygen contents can give very different values."], "substrate": {"formula": "Ta2O5", "space_group": "C2/c", "lattice_lengths_A": [12.798, 4.838, 5.511], "face": "(100)", "cells_in_the_ending": 1, "outer_planes_before_relaxing": "O₂, Ta₂ at 0.8 Å, O₂ at 1.2 Å, O₂ at 2.5 Å", "on_the_relaxed_bare_face": "each element's outermost atom lies at a depth of 0.0 Å for O and 0.8 Å for Ta", "hse06_gap_eV": 4.69, "r2scan_rvv10_gap_without_spin_orbit_coupling_eV": 3.68, "spin_orbit_coupling_included": true, "bare_ionisation_energy_eV": 8.86, "bare_electron_affinity_eV": 4.18}, "film": {"formula": "TiAl", "space_group": "P4/mmm", "lattice_lengths_A": [2.806, 2.806, 4.061], "face": "(101)", "cells_in_the_ending": 1, "outer_planes_before_relaxing": "TiAl, TiAl at 2.3 Å", "on_the_relaxed_bare_face": "each element's outermost atom lies at a depth of 0.0 Å for Al and 0.1 Å for Ti", "note": "The lattice lengths are the unstrained crystal's, and the bare levels the strained film's.", "bare_work_function_eV": 4.42}, "fit": "2 cells of TiAl(101) on 1 of Ta₂O₅(100), with [10-1] along [010], in 26.7 Å² and 62 atoms; the film is strained by −1.8% and −2.0% in the plane and +0.8% along its normal", "values": {"electron_barrier_eV": 0.42, "hole_barrier_eV": 4.27, "work_of_separation_J_per_m2": 2.2, "shortest_distance_across_A": 1.94, "interface_dipole_eV": -0.18}, "standard_errors": {}, "definitions": {"electron_barrier_eV": "The substrate's conduction edge less the Fermi level.", "hole_barrier_eV": "The Fermi level less the substrate's valence edge.", "work_of_separation_J_per_m2": "The energy to part the interface into two relaxed slabs, with the film still strained.", "shortest_distance_across_A": "The shortest distance between an atom of the substrate and one of the film.", "interface_dipole_eV": "How far joining raises the film's levels against the substrate's, from where a common vacuum level puts them."}, "search": ["the learned potential PET-MAD, with D3's dispersion, relaxed 32 placings, and has a work of separation of 2.26 J/m² for this one", "Ta₂O₅ ends, before relaxing and in one cell of its face, in O₂, Ta₂ at 0.8 Å, O₂ at 1.2 Å, O₂ at 2.5 Å", "TiAl ends, before relaxing and in one cell of its face, in TiAl, TiAl at 2.3 Å", "TiAl's (101) is (111) on the fcc-like axes that are often used for it"], "other_endings": [], "bonding": "shortest distance across 1.94 Å (Ti–O, the film's atom first); contacts within 1.17 times their covalent radii and 0.7 Å of both atoms' shortest: Ti–O 7.5 per nm² at 1.94–1.95 Å, Al–Ta 7.5 per nm² at 3.19–3.25 Å", "structure": {"cell_A": [[4.838, 0.0, 0.0], [0.0, 5.511, 0.0], [0.0, 0.0, 43.2]], "symbols": "O O Ta Ta O O O O O O Ta Ta O O O O Ta Ta O O O O O O Ta Ta O O O O Ta Ta O O O O O O Ta Ta O O Ti Al Ti Al Ti Al Ti Al Ti Al Ti Al Ti Al Ti Al Ti Al Ti Al", "substrate_atoms": 42, "positions_from_the_learned_potential_A": [[0.14, 5.14, 7.1], [4.69, 2.39, 7.1], [1.07, 3.65, 7.91], [3.75, 0.89, 7.9], [2.27, 2.12, 7.91], [2.56, 4.88, 7.91], [4.34, 0.99, 9.7], [0.49, 3.74, 9.7], [2.7, 2.86, 11.04], [2.14, 0.11, 11.04], [3.64, 1.34, 11.43], [1.2, 4.09, 11.43], [4.49, 5.05, 12.25], [0.35, 2.29, 12.25], [2.77, 1.22, 13.35], [2.07, 3.98, 13.35], [3.61, 4.94, 14.17], [1.23, 2.19, 14.17], [4.56, 3.41, 14.55], [0.27, 0.66, 14.55], [1.96, 2.55, 15.9], [2.88, 5.3, 15.9], [0.27, 4.44, 17.24], [4.56, 1.68, 17.24], [1.23, 2.91, 17.63], [3.61, 0.15, 17.63], [2.07, 1.12, 18.45], [2.77, 3.88, 18.45], [0.34, 2.8, 19.57], [4.49, 0.04, 19.57], [1.21, 0.98, 20.32], [3.64, 3.74, 20.35], [2.14, 4.98, 20.78], [2.68, 2.23, 20.78], [4.36, 4.11, 22.12], [0.42, 1.36, 22.07], [2.63, 0.41, 23.62], [2.15, 3.16, 23.62], [3.61, 4.32, 23.83], [1.14, 1.56, 23.78], [4.62, 2.73, 24.65], [0.18, 0.01, 24.66], [3.32, 0.1, 35.97], [0.92, 1.48, 36.1], [0.07, 0.11, 33.67], [2.49, 1.48, 33.69], [1.65, 0.11, 31.36], [4.07, 1.49, 31.36], [3.25, 0.1, 29.09], [0.82, 1.48, 29.01], [4.78, 0.08, 26.57], [2.35, 1.49, 26.83], [3.32, 2.86, 35.97], [0.92, 4.24, 36.1], [0.07, 2.86, 33.67], [2.49, 4.24, 33.69], [1.65, 2.86, 31.36], [4.07, 4.24, 31.36], [3.25, 2.86, 29.1], [0.82, 4.24, 29.0], [4.73, 2.85, 26.57], [2.39, 4.24, 26.81]], "relaxed_positions_A": [[0.14, 5.14, 7.1], [4.69, 2.39, 7.1], [1.07, 3.65, 7.91], [3.75, 0.89, 7.9], [2.27, 2.12, 7.91], [2.56, 4.88, 7.91], [4.34, 0.99, 9.7], [0.49, 3.74, 9.7], [2.7, 2.86, 11.04], [2.14, 0.11, 11.04], [3.64, 1.34, 11.43], [1.2, 4.09, 11.43], [4.49, 5.05, 12.25], [0.35, 2.29, 12.25], [2.77, 1.22, 13.35], [2.07, 3.98, 13.35], [3.61, 4.94, 14.17], [1.23, 2.19, 14.17], [4.56, 3.41, 14.55], [0.27, 0.66, 14.55], [1.96, 2.55, 15.9], [2.88, 5.3, 15.9], [0.27, 4.44, 17.24], [4.56, 1.68, 17.24], [1.23, 2.91, 17.63], [3.61, 0.15, 17.63], [2.07, 1.12, 18.45], [2.77, 3.88, 18.45], [0.35, 2.81, 19.55], [4.49, 0.05, 19.55], [1.19, 1.02, 20.35], [3.65, 3.78, 20.38], [2.16, 5.01, 20.77], [2.68, 2.26, 20.77], [4.38, 4.1, 22.12], [0.42, 1.35, 22.08], [2.61, 0.39, 23.62], [2.14, 3.16, 23.62], [3.62, 4.31, 23.86], [1.14, 1.56, 23.81], [4.6, 2.73, 24.65], [0.15, 0.02, 24.65], [3.32, 0.12, 35.98], [0.92, 1.49, 36.12], [0.07, 0.12, 33.68], [2.49, 1.5, 33.71], [1.65, 0.12, 31.38], [4.07, 1.5, 31.38], [3.24, 0.12, 29.09], [0.81, 1.5, 29.02], [4.79, 0.07, 26.58], [2.34, 1.49, 26.83], [3.32, 2.87, 35.98], [0.92, 4.25, 36.12], [0.07, 2.88, 33.68], [2.49, 4.25, 33.71], [1.65, 2.88, 31.38], [4.07, 4.26, 31.38], [3.23, 2.88, 29.09], [0.82, 4.25, 29.01], [4.76, 2.86, 26.59], [2.4, 4.25, 26.81]], "largest_force_eV_per_A": 0.034}, "run_times": ["structure search with the learned potential PET-MAD and D3 (62 atoms): 142 s on 16 vCPUs (AMD EPYC).", "r²SCAN+rVV10 potentials and edges of a bulk crystal in our DFT code (14 atoms): 9 s on 16 vCPUs (Intel Xeon).", "HSE06 band edges of a bulk crystal in our DFT code (14 atoms): 10 s on 16 vCPUs (AMD EPYC).", "r²SCAN+rVV10 relaxation of a slab in our DFT code, 3 runs (20 to 62 atoms): 33 to 119 s each on 16 vCPUs (AMD EPYC, Intel Xeon).", "r²SCAN+rVV10 single point of a slab in our DFT code, 3 runs (20 to 62 atoms): 23 to 125 s each on 16 vCPUs (AMD EPYC, Intel Xeon)."]}